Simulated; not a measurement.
{"property": "binding of a point defect to a dislocation", "host": "Pt", "host_structure": "fcc", "dislocation": "1/2⟨110⟩ 60° dislocation", "burgers_vector": "1/2⟨110⟩, 2.77 Å long", "line": "⟨110⟩", "glide_plane": "{111}", "defect": "Y in place of Pt", "series": ["Substitutes for Pt, and its vacancy, at the 1/2⟨110⟩ 60° dislocation in Pt, by defect", "Y in place of Pt at the dislocations of Pt, by dislocation", "Substitutional Y at the 1/2⟨110⟩ 60° dislocation in fcc elements, by host"], "definition": "The defect's energy in the perfect crystal less that at its best place found at the core, each over the same cell without it, so that a positive value means attraction. The defect is defined by the atoms added and removed, and may take any shape.", "cell": "A periodic cell of 630 atoms, 8.3 Å long along the line, has two straight dislocations of opposite sign. Each lies 22 Å from the nearest other, and the cell was strained to cancel its mean normal stresses across the line, which leaves shear stresses of up to 0.9 GPa. Like dislocations repeat every 42 Å on a glide plane, which makes a split or spread core narrower than a lone one. One dislocation takes the defect.", "method": "Plane-wave PAW DFT in our DFT code, at 0 K, with no vibrations or spin–orbit coupling. Every run has a cutoff of 330 eV (the middle of its fade, and below the program's default for many elements), with our DFT code's larger frozen core for Pt, and Gaussian smearing of 0.25 eV. PBEsol relaxed the structures, at its own lattice. The values in r²SCAN and RPBE are single points on those, scaled to each one's own volume. Each supercell's energy follows our DFT code's search for lower electronic states, magnetic ones included. The reference is a perfect supercell of 243 atoms with the same length along the line. Forces are under 0.02 eV/Å, with the atoms over 11 Å across the line from the defect held, on a 1×1×2 k-mesh that is shifted by a quarter step. Half-shifted meshes of 2×2×8 and 3×3×8 in the two cells, run from the same moments with no new search, change PBEsol's binding by -0.02 eV, which is added to each method's value. They also decide between places within 0.08 eV.", "search": "At the core the learned potential PET-MAD made 37 relaxations, from unlike sites and from random leaps. DFT relaxed 6 structures: the lowest of those and some sites picked for their strain or bonding. The perfect crystal was searched likewise, with 1 in DFT.", "known_errors": "This kind of calculation narrowly missed its check against measurements. r²SCAN gave 9 of 13 bindings within a factor of 1.5 (median error 18%), while H in Al, N in Fe, O in Ta and Ag in Al were 36 to 70% too weak. Differences between like cases had 13 of 16 signs right, but a median error of 53%, where 50% was allowed. That covers only the hosts Al, Fe, Ni, Cu, Ag, Ta and W. In a test with embedded-atom potentials, this cell bound a vacancy 15% more strongly in Al and 26% more strongly in Cu than a cell over twice as wide. In 5 DFT repeats, a line at least half as long again changed the binding by 0.015 eV (3%) on average. In 11 random cases, a search twice as wide and from another seed changed none by over 0.03 eV (3%). On nine bindings in Al, Cu, Mo and W, eight of them in smaller cells, r²SCAN in VASP differed by 0.012 eV (2%) on average, and by at most 0.035 eV (9%). On 27 in Al, Nb and Ta it differed by 0.029 eV (4%) on average, and most for Fe, whose moments differed too: by 0.12 eV (14%) in Ta, and by 0.23 eV in Nb, where our DFT code found no binding. In 58 tests of r²SCAN, PBEsol and RPBE on small cells, these settings gave forces within 0.5% of those at 600 eV with the default cores.", "binding_energy_eV": {"PBEsol": 0.8, "r²SCAN": 0.81, "RPBE": 0.74}, "agreement": "All find attraction. They span 0.07 eV, or 9% of their mean size.", "by_place": {"about": "PBEsol's binding at each unlike place that it relaxed, on the relaxations' mesh, plus the finer meshes' change of the best place's binding. So the other rows can be 0.1 eV off.", "columns": ["x from the core's middle (Å)", "y", "the clean site's volume (% over the crystal's)", "nearest atoms", "binding (eV)"], "rows": [[-1.6, 1.9, 7.4, "13 Pt at 2.78–3.43 Å", 0.8], [1.0, 1.9, 7.7, "13 Pt at 2.79–3.37 Å", 0.77], [-4.2, 1.9, 5.8, "13 Pt at 2.76–3.24 Å", 0.73], [-7.7, -11.7, -0.2, "12 Pt at 2.77–2.84 Å", -0.04, "between the dislocations"], [2.5, -0.1, -0.4, "12 Pt at 2.70–3.03 Å", -0.24], [-2.1, -0.2, -1.8, "12 Pt at 2.68–3.09 Å", -0.46]]}, "structures_in_PBEsol": {"about": "Of the main states. Atoms are given in Å from the guest, with z along the line, and at the core y normal to {111}. The crystal's nearest neighbours are 2.77 Å apart. A Löwdin charge depends on its basis, and suits only a comparison of the two places.", "clean_core": {"atoms_unlike_the_crystal's_by_common_neighbour_analysis_in_2.77_ang_of_line": {"hcp": 4, "other": 3}}, "at_the_core": {"ang_from_the_core's_middle": 2.5, "side": "away from the extra half-plane (stretched)", "clean_site's_Voronoi_volume_percent_over_the_crystal's": 7.4, "nearest_atoms": "13 Pt at 2.78–3.43 Å", "ang_off_its_site": 0.11, "host_atoms_that_moved_over_0.3_bonds": 0, "Lowdin_charge_e": -0.1, "moment_added_to_the_cell_muB": 0.0, "atoms": ["Y 0.00 0.00 0.00", "Pt -0.37 -2.38 1.38", "Pt -0.38 -0.01 -2.78", "Pt -0.21 0.01 2.80", "Pt -1.03 2.26 -1.31", "Pt 1.67 2.26 0.21", "Pt -0.36 -2.38 -1.47", "Pt -0.94 2.26 1.47", "Pt 1.90 -2.24 -0.11", "Pt 2.71 0.09 -1.25", "Pt 2.62 0.08 1.55", "Pt -2.75 0.10 1.45", "Pt -2.81 0.09 -1.33", "Pt -2.61 -2.23 0.00", "Pt 1.49 2.14 -2.55", "Pt 1.89 -2.24 2.67", "Pt 1.54 2.19 2.97", "Pt 1.89 -2.24 -2.86"]}, "in_the_perfect_crystal": {"nearest_atoms": "12 Pt at 2.77–2.81 Å", "ang_off_its_site": 0.0, "host_atoms_that_moved_over_0.3_bonds": 0, "Lowdin_charge_e": -0.25, "moment_added_to_the_cell_muB": 0.0, "atoms": ["Y 0.00 0.00 0.00", "Pt 0.00 0.00 -2.77", "Pt 0.00 0.00 2.77", "Pt -1.62 -2.29 0.00", "Pt 1.62 2.29 0.00", "Pt 0.81 -2.30 -1.40", "Pt 2.44 0.00 -1.40", "Pt -2.44 0.00 1.40", "Pt -0.81 2.30 1.40", "Pt -0.81 2.30 -1.40", "Pt -2.44 0.00 -1.40", "Pt 0.81 -2.30 1.40", "Pt 2.44 0.00 1.40", "Pt 1.60 2.26 -2.77", "Pt -1.60 -2.26 2.77", "Pt -1.60 -2.26 -2.77", "Pt 1.60 2.26 2.77", "Pt -3.20 2.26 0.00", "Pt 3.20 -2.26 0.00"]}}, "run_times": ["PBEsol relaxation of the host alone in the dipole's cell, with a search for lower electronic states, in our DFT code (630 atoms): 167 s on one H200.", "a search of a defect's sites and shapes, with the learned potential PET-MAD, 2 runs (243 to 630 atoms): 126 to 244 s each on 16 vCPUs (AMD EPYC).", "PBEsol relaxation of the defect in the dipole's cell, with a search for lower electronic states, in our DFT code, 6 runs (630 atoms): 162 to 181 s each on one H100.", "PBEsol single point of the host alone in the dipole's cell, on a finer mesh, in our DFT code (630 atoms): 90 s on one H200.", "PBEsol single point of the defect in the dipole's cell, on a finer mesh, in our DFT code, 3 runs (630 atoms): 165 to 184 s each on one H100.", "r²SCAN single point of the defect in the dipole's cell, with a search for lower electronic states, in our DFT code (630 atoms): 276 s on one H100.", "r²SCAN single point of the host alone in the dipole's cell, with a search for lower electronic states, in our DFT code (630 atoms): 267 s on one H100.", "RPBE single point of the defect in the dipole's cell, with a search for lower electronic states, in our DFT code (630 atoms): 147 s on one H100.", "RPBE single point of the host alone in the dipole's cell, with a search for lower electronic states, in our DFT code (630 atoms): 136 s on one H100.", "PBEsol relaxation of the host alone in the perfect supercell, with a search for lower electronic states, in our DFT code (243 atoms): 576 s on 16 vCPUs (AMD EPYC).", "PBEsol relaxation of the defect in the perfect supercell, with a search for lower electronic states, in our DFT code (243 atoms): 28 s on one H100.", "PBEsol single point of the host alone in the perfect supercell, on a finer mesh, in our DFT code (243 atoms): 25 s on one H200.", "PBEsol single point of the defect in the perfect supercell, on a finer mesh, in our DFT code (243 atoms): 28 s on one H100.", "r²SCAN single point of the defect in the perfect supercell, with a search for lower electronic states, in our DFT code (243 atoms): 40 s on one H100.", "r²SCAN single point of the host alone in the perfect supercell, with a search for lower electronic states, in our DFT code (243 atoms): 1,167 s on 16 vCPUs (AMD EPYC).", "RPBE single point of the defect in the perfect supercell, with a search for lower electronic states, in our DFT code (243 atoms): 24 s on one H100.", "RPBE single point of the host alone in the perfect supercell, with a search for lower electronic states, in our DFT code (243 atoms): 668 s on 16 vCPUs (AMD EPYC)."]}